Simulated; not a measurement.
{"film": "amorphous In–Si oxide (In:Si = 5:1)", "defect": "an oxygen vacancy", "series": "Oxygen vacancies in amorphous In–Si oxide (In:Si = 5:1), from site to site", "method": "Plane-wave PAW DFT in our DFT code, at the one k-point (¼, ¼, ¼) and at the film's own fixed lattice. r²SCAN found the structures, with the middle of a smooth cutoff at 330 eV in the searches and then at 540 eV. HSE06, DD-PBE0 and HISS are single points at those structures, at 510 eV. DD-PBE0 has 1/ε∞ = 0.274 of exact exchange, by the film's calculated ε∞, and HISS is a double range-separated hybrid. An even number of electrons was relaxed without spin, and then tested for a lower magnetic state in r²SCAN, but in the hybrids only at saddles with a narrow gap. \"HSE06, relaxed\" is no single point, but has each structure converged again in HSE06. At each charge DFT relaxed starting structures about the site, and for a full shell that stayed there a learned potential proposed more. The lowest form at the site was taken, which needn't be the lowest in the cell. Where hops were searched, it then settled, step by step, into any lower minimum that it reaches with its electrons kept, either over less than 0.2 eV or, if that minimum is no hop away, by a way no higher than its lowest hop. Values are for the settled form unless they say otherwise. A vacancy lies at that O site of the perfect film which is left over when all O are matched to those by the least movement, so it can move while trapped electrons stay on some of the same metals. An ionised one often settles at another site, and its main level then includes that move. Annealing, which wasn't done, would let an ionised one find lower sites and the glass close up further about it, and so raise its levels. Where no other start held two electrons, some moved metals or an O by 1 to 3 Å to make room for them, and how fast such a form arises is unknown. A hop moves an O or H by over 1.5 Å to another site, or changes what an H is bonded to. It keeps any trapped electrons at every minimum and saddle on its way, and in r²SCAN has a barrier back of at least 0.15 eV. Its barrier is r²SCAN's highest saddle over the start, with no zero-point energy or correction for images. Where it has several, those within 0.1 eV of that one were tested too, and some lower ones, as where its prefactor is large. Its rate adds the waiting time over any of them that lengthens the wait by a quarter or more in some method. An untested one may still be the slowest. A rate is along that one way, and counts no time in any minimum but the start. A hop's end may fall further. A single hop may be undone, so these aren't the activation energies of diffusion. Climbing-image nudged elastic bands (NEBs) ran towards the likeliest neighbouring minima. A saddle was sought at each hump, and any that converged was relaxed down both sides, until saddles, or NEBs with no hump, joined the two ends, or a few rounds had run. The lowest hops found are given, with each sort of end in turn. Rates are from harmonic transition-state theory with quantum modes and no thermal expansion, times Skodje and Truhlar's tunnelling factor for a parabolic barrier. A prefactor is one saddle's rate divided by exp(−barrier/kT), so it includes the zero-point energy, which the barrier leaves out. Every method's rate has r²SCAN's prefactor, in which any other mode within 15 cm⁻¹ of zero counts as 15. The modes are the whole cell's, at the lower cutoff. Structures and charges are r²SCAN's. A metal counts as bonded to O and to H within 2.65 and 2.45 Å for In and 2.15 and 1.95 Å for Si. A bond to O is broken or made if it passes that by 0.15 Å on both sides. Coordinates are in Å from the O, the vacant site, the H or the middle of two H.", "film's_making": "The film is modelled by 6 cubic and periodic cells of 155 atoms, with no surface and no hydrogen of their own. They're fully oxidised (In at +3, Si at +4), so no cation dopes them, and they have no carriers. A learned potential cooled each from a melt, at 30 K/ps from 1,900 to 700 K, at no pressure. Its cations began mixed at random, and cells so small can't show whether they would separate. r²SCAN relaxed the cells to zero pressure, though a cube keeps a shear stress, mostly of 1 to 2 GPa, and aged them: it put a vacancy (neutral, and +2) or a proton at each O, or a hydride beside each metal atom, relaxed, undid that and relaxed again, and kept forms that were over 0.04 eV lower with no O–O or metal–metal bond. A wider search can still find lower ones. A sputtered or ALD film isn't made so, and its structure may differ.", "known_errors": "A random sample of defects was repeated, across some tens of amorphous oxides of In or Sn with various other cations. At the same structures, 55 r²SCAN barriers differed in VASP by 0.04 eV (root mean square; 5% of their mean). Against the RPA at the same structures, 227 barriers differed by 14% of their mean in r²SCAN, 8% in HSE06, 7% in DD-PBE0 and 18% in HISS (root mean squares). On average r²SCAN's were 7% lower, and HISS's 7% higher. The following tests are of the same methods in amorphous In–Ga–Zn oxides, and not in this film. At 34 sites r²SCAN's search was repeated with twice the effort and another seed. Of their 50 lowest barriers, 37 stayed within 0.05 eV. The rest moved by a median of 24%, and three several-fold, mostly as the defect began in another form. At the full cutoff and with opposite finite differences, 12 hops' r²SCAN prefactors moved by 0.08 of a decade (root mean square; 20%), but the harmonic approximation itself wasn't tested. Converged again in cells eight times as large, in r²SCAN at the lower cutoff, 61 barriers moved by 0.10 eV (root mean square; 12% of their mean), and most where the defect rearranges the film widely. Nine more had saddles whose filled level lay over r²SCAN's conduction edge or within 0.3 eV of it, and at least four of those ionised. Even with their electrons kept at the defect, the nine fell by 25% on average (17% in HSE06 at those structures), and two by over 75%. ", "lab_check": "Nothing that this method gives for defects in this film has been checked against measurements. Against six measured amorphous oxides with Sn or Mg, HSE06's gaps were on average 31% too narrow, and HISS's and DD-PBE0's 12 and 15% off (root mean squares). What follows is of the same method in oxides of In, Ga and Zn alone. We found no measured barrier or rate that is known to be this defect's, so these values are unchecked. Models of films' anneals and transistors' drift that were built on like calculations have missed their tests against measurements.", "cell": {"atoms": "In50 Si10 O95", "side_Å": 12.6, "film's_density_g/cm³": 6.14}, "site": "cell 1, site 67 (In2Si), an O that was chosen at random, apart from its cell's others", "charges": [{"charge": "+2", "start": {"vacant_O_site_in_the_perfect_film,_which_isn't_the_chosen_one": {"its_metals_(and_how_many_O_each_has)": "In at 2.06 Å (5 O), In at 2.19 Å (5 O), In at 2.20 Å (5 O), In at 2.25 Å (6 O)", "Bader_charge_e": -1.26, "electron's_potential_energy_over_the_mean_at_O_eV": 0.1}}, "search": "11 relaxations at neighbouring places, 10 NEBs and 11 saddles", "hops": [{"hop": "the vacancy moves", "saddles_on_the_way": 1, "film's_change": {"furthest_move": "O by 2.37 Å", "move_over_0.5_Å": "3 O and 1 Si", "bonds_broken": "3 In–O", "bonds_made": "2 In–O"}, "saddle": {"its_unstable_mode_moves_most": "O", "moving_O's_metals": "Si at 1.62 Å (4 O), In at 1.98 Å (4 O)", "atoms_within_3.5_Å_of_the_moving_O_xyz": "O 0.00 0.00 0.00; Si -0.85 -0.59 1.25; In -1.20 1.06 -1.17; O -0.05 -1.95 1.54; O -2.43 -0.64 0.75; O -0.67 0.26 2.59; O 0.66 2.01 -1.68; O 2.92 0.10 0.10; In 2.16 -1.69 1.15; In 0.39 -2.37 -2.14; O 2.12 -2.33 -0.90; O -1.15 -2.95 -0.98; In 2.54 2.04 -0.60; O 1.17 -0.67 -3.14; O -1.69 2.97 -0.50", "imaginary_wavenumber_cm⁻¹": 99}, "end": {"metals_about_the_emptied_site": "In2Si"}, "end_over_the_start_eV": {"r²SCAN": 0.24, "HSE06": 0.3, "DD-PBE0": 0.32, "HISS": 0.38, "HSE06, relaxed": 0.29}, "barrier_eV": {"r²SCAN": 0.91, "HSE06": 0.78, "DD-PBE0": 0.78, "HISS": 0.71, "HSE06, relaxed": 0.79}, "barrier's_range_across_methods": {"eV": 0.2, "percent_of_their_mean": 25}, "repeats": [{"method": "Exact exchange with RPA correlation in our DFT code, on r²SCAN's orbitals, with a screening cutoff of 200 eV and at the same k-point and structures. The program warns of so coarse a mesh, but in one InGaZnO₄ cell a 2×2×2 one moved a level and two barriers by under 0.01 eV (about 1% of a barrier).", "barrier_eV": 0.82}], "zero-point_change_eV": 0.02, "rates": {"100 °C": {"prefactor_THz": 3.6, "log10_of_the_rate_per_second": {"r²SCAN": 0.2, "HSE06": 2.0, "DD-PBE0": 2.1, "HISS": 2.9, "HSE06, relaxed": 1.9}, "range_in_decades": 2.7}, "250 °C": {"prefactor_THz": 4.3, "log10_of_the_rate_per_second": {"r²SCAN": 3.8, "HSE06": 5.1, "DD-PBE0": 5.2, "HISS": 5.8, "HSE06, relaxed": 5.0}, "range_in_decades": 1.9}, "400 °C": {"prefactor_THz": 4.8, "log10_of_the_rate_per_second": {"r²SCAN": 5.8, "HSE06": 6.8, "DD-PBE0": 6.9, "HISS": 7.3, "HSE06, relaxed": 6.8}, "range_in_decades": 1.5}}}, {"hop": "the vacancy moves", "saddles_on_the_way": 1, "film's_change": {"furthest_move": "O by 2.32 Å", "move_over_0.5_Å": "12 O, 1 Si and 2 In", "bonds_broken": "8 In–O", "bonds_made": "14 In–O"}, "saddle": {"its_unstable_mode_moves_most": "O", "moving_O's_metals": "In at 2.02 Å (4 O), In at 2.24 Å (6 O), In at 2.37 Å (6 O)", "atoms_within_3.5_Å_of_the_moving_O_xyz": "O 0.00 0.00 0.00; In 1.22 1.56 -0.39; In -0.15 -1.72 1.44; In -1.68 -1.12 -1.24; O -0.02 -2.50 -0.54; O -2.27 -1.12 0.87; In -2.42 1.17 0.83; In 1.94 -1.93 -0.93; O -2.36 0.82 -1.46; O 2.14 1.57 1.49; O 1.27 -0.69 2.82; In 0.66 1.39 3.01; O 0.11 3.27 -0.94; O -1.05 2.39 2.20", "imaginary_wavenumber_cm⁻¹": 136}, "end": {"metals_about_the_emptied_site": "In4"}, "end_over_the_start_eV": {"r²SCAN": 1.43, "HSE06": 1.52, "DD-PBE0": 1.55, "HISS": 1.7, "HSE06, relaxed": 1.53}, "barrier_eV": {"r²SCAN": 1.71, "HSE06": 1.91, "DD-PBE0": 1.95, "HISS": 2.2, "HSE06, relaxed": 1.93}, "barrier's_range_across_methods": {"eV": 0.48, "percent_of_their_mean": 25}, "zero-point_change_eV": -0.07, "rates": {"100 °C": {"prefactor_THz": 60.0, "log10_of_the_rate_per_second": {"r²SCAN": -9.4, "HSE06": -12.0, "DD-PBE0": -12.5, "HISS": -15.9, "HSE06, relaxed": -12.3}, "range_in_decades": 6.5}, "250 °C": {"prefactor_THz": 46.0, "log10_of_the_rate_per_second": {"r²SCAN": -2.8, "HSE06": -4.7, "DD-PBE0": -5.1, "HISS": -7.5, "HSE06, relaxed": -4.9}, "range_in_decades": 4.7}, "400 °C": {"prefactor_THz": 41.0, "log10_of_the_rate_per_second": {"r²SCAN": 0.8, "HSE06": -0.7, "DD-PBE0": -1.0, "HISS": -2.8, "HSE06, relaxed": -0.8}, "range_in_decades": 3.6}}}, {"hop": "the vacancy moves", "saddles_on_the_way": 1, "film's_change": {"furthest_move": "O by 2.60 Å", "move_over_0.5_Å": "8 O and 3 In", "bonds_broken": "9 In–O", "bonds_made": "10 In–O"}, "saddle": {"its_unstable_mode_moves_most": "O", "moving_O's_metals": "In at 2.06 Å (5 O), In at 2.10 Å (5 O)", "atoms_within_3.5_Å_of_the_moving_O_xyz": "O 0.00 0.00 0.00; In 1.40 -1.03 1.11; In 0.85 1.84 -0.55; In -1.60 -1.81 -1.44; O -0.40 -1.46 2.38; O 2.82 -0.40 -0.28; O -2.82 -0.60 -0.17; O 1.24 0.99 -2.42; O -1.03 2.46 -1.43; In -2.15 -0.03 2.15; O -0.75 -2.95 0.15; In 1.92 -1.10 -2.15; In -2.74 1.21 -1.51; O -2.62 1.79 1.21; O -0.59 1.55 3.01; Si -1.18 -2.77 1.70", "imaginary_wavenumber_cm⁻¹": 79}, "end": {"metals_about_the_emptied_site": "In4"}, "end_over_the_start_eV": {"r²SCAN": 1.57, "HSE06": 1.73, "DD-PBE0": 1.77, "HISS": 2.0, "HSE06, relaxed": 1.68}, "barrier_eV": {"r²SCAN": 1.73, "HSE06": 1.96, "DD-PBE0": 2.01, "HISS": 2.27, "HSE06, relaxed": 1.94}, "barrier's_range_across_methods": {"eV": 0.53, "percent_of_their_mean": 27}, "zero-point_change_eV": -0.08, "rates": {"100 °C": {"prefactor_THz": 750.0, "log10_of_the_rate_per_second": {"r²SCAN": -8.6, "HSE06": -11.7, "DD-PBE0": -12.3, "HISS": -15.8, "HSE06, relaxed": -11.4}, "range_in_decades": 7.2}, "250 °C": {"prefactor_THz": 600.0, "log10_of_the_rate_per_second": {"r²SCAN": -1.9, "HSE06": -4.1, "DD-PBE0": -4.6, "HISS": -7.1, "HSE06, relaxed": -4.0}, "range_in_decades": 5.1}, "400 °C": {"prefactor_THz": 550.0, "log10_of_the_rate_per_second": {"r²SCAN": 1.8, "HSE06": 0.0, "DD-PBE0": -0.3, "HISS": -2.2, "HSE06, relaxed": 0.2}, "range_in_decades": 4.0}}}]}, {"charge": "0", "start": {"vacant_O_site_in_the_perfect_film": {"its_metals_(and_how_many_O_each_has)": "Si at 1.63 Å (4 O), In at 2.05 Å (6 O), In at 2.30 Å (5 O)", "Bader_charge_e": -1.5, "electron's_potential_energy_over_the_mean_at_O_eV": -0.36}, "trapped_electrons": {"of_the_highest_filled_level": "In with 4 O has 18% (and gains 0.58 e), Si with 3 O has 17% (and gains 0.82 e)", "closest_of_those_metals": "In–Si at 2.58 Å, against 3.25 in the perfect film"}}, "search": "12 relaxations at neighbouring places, 17 NEBs and 13 saddles", "ionising": "It can give electrons to the conduction band. In r²SCAN the lowest such way found has its top 0.59 eV over the start. That is only an upper bound, and has no rate, since the band lies well over its true edge at this k-point. That way is lower than any hop that was found at this charge, so in r²SCAN it would probably ionise first.", "hops": [{"hop": "the vacancy moves", "saddles_on_the_way": 3, "film's_change": {"furthest_move": "O by 3.06 Å", "move_over_0.5_Å": "2 O and 1 Si", "bonds_broken": "3 In–O", "bonds_made": "3 In–O and 1 Si–O"}, "saddle": {"its_unstable_mode_moves_most": "O", "moving_O's_metals": "In at 2.07 Å (5 O), In at 2.15 Å (5 O), In at 2.58 Å (5 O)", "atoms_within_3.5_Å_of_the_moving_O_xyz": "O 0.00 0.00 0.00; In 1.00 0.44 -1.76; In 1.48 -0.18 1.55; Si -1.68 -1.57 -0.39; O -0.33 -0.60 2.47; In -2.23 0.34 1.25; O -1.01 -1.61 -1.92; O 2.09 -1.29 -1.56; O -0.97 -2.79 0.45; O 1.72 2.30 -1.03; O 1.82 -2.26 1.54; O 3.20 0.42 0.60; O -0.49 0.70 -3.21; In 1.44 -3.01 -0.45; O -0.69 3.24 -1.12", "imaginary_wavenumber_cm⁻¹": 164}, "end": {"trapped_electrons": {"of_the_highest_filled_level": "In with 4 O has 20% (and gains 0.55 e), In with 4 O has 17% (and gains 0.48 e)", "closest_of_those_metals": "In–In at 2.81 Å, against 3.33 in the perfect film"}, "metals_about_the_emptied_site": "In3"}, "end_over_the_start_eV": {"r²SCAN": -1.99, "HSE06": -2.04, "DD-PBE0": -2.05, "HISS": -2.13, "HSE06, relaxed": -2.03}, "barrier_eV": {"r²SCAN": 1.69, "HSE06": 1.76, "DD-PBE0": 1.81, "HISS": 1.99, "HSE06, relaxed": 1.75}, "barrier's_range_across_methods": {"eV": 0.3, "percent_of_their_mean": 17}, "repeats": [{"method": "Exact exchange with RPA correlation in our DFT code, on r²SCAN's orbitals, with a screening cutoff of 200 eV and at the same k-point and structures. The program warns of so coarse a mesh, but in one InGaZnO₄ cell a 2×2×2 one moved a level and two barriers by under 0.01 eV (about 1% of a barrier).", "barrier_eV": 1.82}], "zero-point_change_eV": -0.04, "rates": {"100 °C": {"prefactor_THz": 12.0, "log10_of_the_rate_per_second": {"r²SCAN": -9.7, "HSE06": -10.7, "DD-PBE0": -11.3, "HISS": -13.8, "HSE06, relaxed": -10.6}, "range_in_decades": 4.1}, "250 °C": {"prefactor_THz": 9.9, "log10_of_the_rate_per_second": {"r²SCAN": -3.3, "HSE06": -3.9, "DD-PBE0": -4.4, "HISS": -6.2, "HSE06, relaxed": -3.9}, "range_in_decades": 2.9}, "400 °C": {"prefactor_THz": 9.2, "log10_of_the_rate_per_second": {"r²SCAN": 0.3, "HSE06": -0.2, "DD-PBE0": -0.6, "HISS": -2.0, "HSE06, relaxed": -0.1}, "range_in_decades": 2.3}}}], "notes": ["The search went on past any minimum in which its electrons stayed on the same two metals, or in the same lone pair of a Sn, Sb or Ge, and counted that as its own site."]}], "note_on_the_runs": "A run of rough relaxations has up to four, with the time of all and the steps of the longest.", "run_times": ["rough r²SCAN relaxations of a search, in our DFT code, 6 runs (154 atoms): 304 to 516 s each on 4 vCPUs (AMD EPYC).", "rough r²SCAN bands, with their saddles and descents, in our DFT code, 28 runs (154 atoms): 119 to 4,207 s each on 4 vCPUs (AMD EPYC, Intel Xeon).", "r²SCAN saddle search and single point, in our DFT code, 5 runs (154 atoms): 180 to 426 s each on 8 vCPUs (AMD EPYC, Intel Xeon).", "single points in HSE06, DD-PBE0, HISS, with the search for lower states, in our DFT code, 8 runs (154 atoms): 34 to 86 s each on one H100.", "HSE06 saddle search and single point, in our DFT code, 4 runs (154 atoms): 25 to 32 s each on one H100.", "r²SCAN relaxation and single point, in our DFT code, 4 runs (154 atoms): 146 to 172 s each on 8 vCPUs (AMD EPYC).", "HSE06 relaxation and single point, in our DFT code, 4 runs (154 atoms): 19 to 20 s each on one H100.", "the whole cell's rough r²SCAN force constants, by finite differences, in our DFT code, 6 runs (154 atoms): 130 to 178 s each on one H100.", "single point with r²SCAN, then the RPA, in our DFT code, 4 runs (154 atoms): 77 to 85 s each on one H100."]}